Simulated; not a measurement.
{"material": "Fm-3m CeO₂(111) on F-43m BAs(111)B", "family": "junctions of semiconductors and insulators", "design": {"substrate": "BAs", "film": "CeO2", "fit": 1}, "method": "One abrupt interface between two stoichiometric slabs in vacuum, at 0 K, with the film strained to the substrate. Indices are on the axes of each space group's standard setting. Each crystal was relaxed beforehand in r²SCAN+rVV10 in VASP. The learned potential PET-MAD ranked its faces and endings, and with D3 chose the arrangement, and but for magnetic metals and some other magnets set the film's thinning and inner displacements and each slab's far face, which DFT holds as they are. r²SCAN+rVV10 in our DFT code (PAW, 480 eV, dipole correction) relaxed up to 6 Å on each side of the interface, and the same atoms of each slab alone, for up to three pairs of endings. The values are those of the pair with the highest work of separation less the cost of its two cuts, which is the potential's less what the bare slabs gain in DFT. Band edges are those of the unstrained bulk crystals in HSE06, plus any spin–orbit shift from r²SCAN in VASP, lined up by the atoms' potentials in each slab's middle, and followed to the interface along any field there.", "check_against_measurements": {"summary": "The valence offsets were compared with published measurements on 103 pairs, whatever face was measured, and the conduction offsets on 40, many of them derived from measured gaps. They were 0.91 and 0.93 eV off (root mean square). Half of the valence offsets were within 0.38 eV, but 19 missed by over 1 eV, and the worst by 3.9 eV. Sorted afterwards, those with a face that is said to be made neutral by a partly filled plane, or with a warning of a field, did no better than predicting no change, and those with a gap of over 6 eV were about 1.2 eV off. The work and the dipole are unchecked. About a fifth of the library was added after this comparison: most of its magnets, ordered alloys and semimetals, every crystal of over 24 atoms, and those with Pr, Nd or a noble gas.", "properties": {"valence offset": {"bar": "missed, with a mean error in a change of 0.92 eV, against a bar of 0.35 and 1.76 for predicting no change", "least_change_taken_as_resolved": "0.95 eV"}, "conduction offset": {"bar": "missed, with a mean error in a change of 0.70 eV, against a bar of 0.35 and 1.42 for predicting no change", "least_change_taken_as_resolved": "0.95 eV"}}}, "known_limit": "Our DFT code often warns that a k-mesh, which is shifted off Γ, lacks the crystal's symmetry. For 107 bulk crystals with that warning, the HSE06 gaps were within 0.1 eV of VASP's. Its effect on the slabs is untested.", "warnings": ["Nothing tests how far the two crystals would react in time, or whether this interface could be grown. Other faces, endings or oxygen contents can give very different values."], "caution": "Some of these results are doubtful; see the notes after them.", "substrate": {"formula": "BAs", "space_group": "F-43m", "lattice_lengths_A": [4.78, 4.78, 4.78], "face": "(111)B", "cells_in_the_ending": 4, "outer_planes_before_relaxing": "B, As₄ at 2.1 Å, B₄ at 2.8 Å", "on_the_relaxed_bare_face": "each element's outermost atom lies at a depth of 0.0 Å for B and 0.5 Å for As", "hse06_gap_eV": 1.75, "r2scan_rvv10_gap_without_spin_orbit_coupling_eV": 1.34, "spin_orbit_coupling_included": true, "bare_ionisation_energy_eV": 5.32, "bare_electron_affinity_eV": 3.56}, "film": {"formula": "CeO2", "space_group": "Fm-3m", "lattice_lengths_A": [5.422, 5.422, 5.422], "face": "(111)", "cells_in_the_ending": 1, "outer_planes_before_relaxing": "O, Ce at 0.8 Å, O at 1.6 Å", "on_the_relaxed_bare_face": "each element's outermost atom lies at a depth of 0.0 Å for O and 0.7 Å for Ce", "note": "The lattice lengths are the unstrained crystal's, and the bare levels the strained film's.", "hse06_gap_eV": 3.48, "r2scan_rvv10_gap_without_spin_orbit_coupling_eV": 2.23, "spin_orbit_coupling_included": true, "bare_ionisation_energy_eV": 7.08, "bare_electron_affinity_eV": 3.61}, "fit": "3 cells of CeO₂(111) on 4 of BAs(111)B, with [11-2] along [10-1], in 39.6 Å² and 118 atoms; the film is strained by +1.8% and +1.8% in the plane and −1.7% along its normal", "values": {"valence_offset_eV": -2.87, "conduction_offset_eV": -1.14, "work_of_separation_J_per_m2": 1.33, "shortest_distance_across_A": 1.23, "interface_dipole_eV": -1.1, "alignment": "staggered (type II), with the lower conduction edge in CeO₂ and the higher valence edge in BAs"}, "standard_errors": {"valence_offset_eV": 0.2, "conduction_offset_eV": 0.2, "interface_dipole_eV": 0.2}, "definitions": {"valence_offset_eV": "The film's valence edge less the substrate's.", "conduction_offset_eV": "The film's conduction edge less the substrate's.", "work_of_separation_J_per_m2": "The energy to part the interface into two relaxed slabs, with the film still strained.", "shortest_distance_across_A": "The shortest distance between an atom of the substrate and one of the film.", "interface_dipole_eV": "How far joining raises the film's levels against the substrate's, from where a common vacuum level puts them.", "standard_errors": "Rough allowances for tied endings, a field in a slab, charge in r²SCAN's bands or a semimetal's gap on the k-mesh. They aren't statistical, and leave out the method's own error."}, "search": ["the learned potential PET-MAD, with D3's dispersion, relaxed 32 placings of 2 pairs of endings, and has a work of separation of 1.80 J/m² for this one", "BAs(111)B is made neutral by a partly filled outer plane, and ends, before relaxing and in 4 cells of its face, in B, As₄ at 2.1 Å, B₄ at 2.8 Å", "CeO₂ ends, before relaxing and in one cell of its face, in O, Ce at 0.8 Å, O at 1.6 Å"], "other_endings": ["in the same DFT with BAs ending in As₃, B₄ at 0.7 Å, As₄ at 2.8 Å, which ranks 0.34 J/m² behind: valence offset −2.83 eV, conduction offset −1.11 eV, dipole −1.74 eV and work of separation 0.89 J/m², with a bare ionisation energy of 6.00 eV for BAs and O–As nearest across (its joined cell's furthest atom, of B, moved 0.86 Å; less sure, for a field in a slab, charge in r²SCAN's own bands and states deep in a bare slab's gap)"], "bonding": "shortest distance across 1.23 Å (O–B, the film's atom first); contacts within 1.17 times their covalent radii and 0.7 Å of both atoms' shortest: O–B 2.5 per nm² at 1.23 Å", "structure": {"cell_A": [[6.761, 0.0, 0.0], [-3.38, 5.855, 0.0], [0.0, 0.0, 53.76]], "symbols": "B B B As As As As B B B B As As As As B B B B As As As As B B B B As As As As B B B B As As As As B B B B As As As As B B B B As As As As B B B B As As As As B O Ce O O Ce O O Ce O O Ce O O Ce O O Ce O O Ce O O Ce O O Ce O O Ce O O Ce O O Ce O O Ce O O Ce O O Ce O O Ce O O Ce O O Ce O", "substrate_atoms": 64, "positions_from_the_learned_potential_A": [[0.07, 3.87, 7.19], [1.69, 1.06, 7.2], [3.32, 3.87, 7.2], [3.5, 1.89, 7.34], [1.69, 5.02, 7.34], [-0.11, 1.89, 7.34], [-1.69, 4.88, 7.4], [1.69, 4.89, 9.49], [3.39, 1.95, 9.49], [-1.69, 4.88, 9.54], [-0.0, 1.95, 9.49], [-1.69, 2.93, 10.19], [-0.0, 0.0, 10.19], [1.69, 2.93, 10.18], [3.39, 0.0, 10.19], [0.0, 0.0, 12.25], [-1.69, 2.93, 12.25], [3.38, -0.0, 12.25], [1.69, 2.93, 12.25], [0.0, 3.9, 12.94], [1.69, 0.98, 12.94], [3.38, 3.9, 12.94], [5.07, 0.98, 12.94], [1.69, 0.98, 15.01], [0.0, 3.9, 15.01], [5.07, 0.98, 15.01], [3.38, 3.9, 15.01], [1.69, 4.88, 15.7], [3.38, 1.95, 15.7], [-1.69, 4.88, 15.7], [0.0, 1.95, 15.7], [3.38, 1.95, 17.77], [1.69, 4.88, 17.77], [0.0, 1.95, 17.77], [-1.69, 4.88, 17.77], [0.0, 0.0, 18.46], [-1.69, 2.93, 18.46], [3.38, -0.0, 18.46], [1.69, 2.93, 18.46], [-1.69, 2.93, 20.53], [-0.0, 0.0, 20.53], [1.69, 2.93, 20.53], [3.38, -0.0, 20.53], [1.69, 0.98, 21.22], [0.0, 3.9, 21.22], [5.07, 0.98, 21.22], [3.38, 3.9, 21.22], [-0.01, 3.91, 23.3], [1.68, 0.96, 23.29], [3.39, 3.9, 23.3], [5.07, 0.97, 23.25], [3.4, 1.93, 23.96], [1.69, 4.9, 23.96], [-0.03, 1.94, 23.96], [-1.69, 4.88, 24.03], [1.7, 4.99, 26.04], [3.47, 1.87, 26.04], [-1.7, 4.87, 26.1], [-0.11, 1.9, 26.03], [5.04, 2.94, 26.9], [0.02, 0.01, 26.89], [1.68, 2.92, 26.38], [-0.0, 5.82, 26.9], [1.68, 2.92, 28.28], [3.94, 2.91, 46.57], [1.69, 2.91, 45.86], [2.82, 0.96, 45.08], [1.69, 2.91, 43.59], [2.81, 0.96, 42.82], [3.94, 2.91, 42.06], [2.82, 0.96, 40.52], [3.94, 2.91, 39.75], [1.69, 2.91, 38.99], [3.94, 2.91, 37.44], [1.69, 2.91, 36.68], [2.82, 0.96, 35.91], [1.69, 2.91, 34.31], [2.81, 0.96, 33.63], [4.04, 2.91, 32.78], [2.76, 1.06, 31.25], [4.2, 2.91, 30.58], [1.7, 2.91, 29.51], [0.56, 4.86, 46.57], [-1.69, 4.86, 45.86], [-0.56, 2.91, 45.08], [-1.69, 4.86, 43.59], [-0.57, 2.91, 42.82], [0.56, 4.86, 42.06], [-0.56, 2.91, 40.52], [0.56, 4.86, 39.75], [-1.69, 4.86, 38.99], [0.56, 4.86, 37.44], [-1.69, 4.86, 36.68], [-0.56, 2.91, 35.91], [-1.69, 4.86, 34.36], [-0.56, 2.91, 33.63], [0.52, 4.94, 32.78], [-0.44, 2.91, 31.25], [0.44, 5.08, 30.58], [-1.69, 4.86, 29.92], [0.56, 0.96, 46.57], [5.07, 0.96, 45.86], [2.82, 4.86, 45.08], [5.07, 0.96, 43.59], [2.81, 4.86, 42.82], [0.56, 0.96, 42.06], [2.82, 4.86, 40.52], [0.56, 0.96, 39.75], [5.07, 0.96, 38.99], [0.56, 0.96, 37.44], [5.07, 0.96, 36.68], [2.82, 4.86, 35.91], [5.07, 0.96, 34.36], [2.81, 4.86, 33.63], [0.51, 0.87, 32.78], [2.76, 4.76, 31.25], [0.43, 0.73, 30.57], [5.07, 0.96, 29.92]], "relaxed_positions_A": [[0.07, 3.87, 7.19], [1.69, 1.06, 7.2], [3.32, 3.87, 7.2], [3.5, 1.89, 7.34], [1.69, 5.02, 7.34], [-0.11, 1.89, 7.34], [-1.69, 4.88, 7.4], [1.69, 4.89, 9.49], [3.39, 1.95, 9.49], [-1.69, 4.88, 9.54], [-0.0, 1.95, 9.49], [-1.69, 2.93, 10.19], [-0.0, 0.0, 10.19], [1.69, 2.93, 10.18], [3.39, 0.0, 10.19], [0.0, 0.0, 12.25], [-1.69, 2.93, 12.25], [3.38, 0.0, 12.25], [1.69, 2.93, 12.25], [0.0, 3.9, 12.94], [1.69, 0.98, 12.94], [3.38, 3.9, 12.94], [5.07, 0.98, 12.94], [1.69, 0.98, 15.01], [0.0, 3.9, 15.01], [5.07, 0.98, 15.01], [3.38, 3.9, 15.01], [1.69, 4.88, 15.7], [3.38, 1.95, 15.7], [-1.69, 4.88, 15.7], [0.0, 1.95, 15.7], [3.38, 1.95, 17.77], [1.69, 4.88, 17.77], [0.0, 1.95, 17.77], [-1.69, 4.88, 17.77], [0.0, 0.0, 18.46], [-1.69, 2.93, 18.46], [3.38, 0.0, 18.46], [1.69, 2.93, 18.46], [-1.69, 2.93, 20.53], [0.0, 0.0, 20.53], [1.69, 2.93, 20.53], [3.38, 0.0, 20.53], [1.69, 0.98, 21.22], [0.0, 3.9, 21.22], [5.07, 0.98, 21.22], [3.38, 3.9, 21.22], [-0.01, 3.91, 23.29], [1.68, 0.97, 23.29], [3.39, 3.9, 23.29], [5.07, 0.98, 23.26], [3.4, 1.93, 23.97], [1.7, 4.9, 23.97], [-0.02, 1.94, 23.97], [-1.69, 4.88, 24.02], [1.7, 4.98, 26.04], [3.46, 1.89, 26.04], [-1.69, 4.88, 26.1], [-0.1, 1.91, 26.04], [5.05, 2.94, 26.9], [0.03, 0.01, 26.89], [1.69, 2.92, 26.42], [0.0, 5.82, 26.9], [1.69, 2.91, 28.32], [3.94, 2.91, 46.59], [1.69, 2.91, 45.88], [2.82, 0.96, 45.1], [1.69, 2.91, 43.61], [2.82, 0.96, 42.84], [3.95, 2.91, 42.09], [2.82, 0.96, 40.54], [3.95, 2.91, 39.78], [1.69, 2.91, 39.01], [3.95, 2.91, 37.47], [1.69, 2.91, 36.7], [2.82, 0.96, 35.94], [1.69, 2.91, 34.34], [2.81, 0.97, 33.64], [4.04, 2.91, 32.83], [2.75, 1.08, 31.28], [4.16, 2.91, 30.6], [1.69, 2.91, 29.56], [0.56, 4.86, 46.59], [-1.69, 4.86, 45.88], [-0.56, 2.91, 45.1], [-1.69, 4.86, 43.61], [-0.57, 2.91, 42.84], [0.57, 4.86, 42.09], [-0.56, 2.91, 40.54], [0.57, 4.86, 39.78], [-1.69, 4.86, 39.01], [0.56, 4.86, 37.47], [-1.69, 4.86, 36.7], [-0.56, 2.91, 35.94], [-1.69, 4.86, 34.39], [-0.55, 2.91, 33.64], [0.52, 4.94, 32.83], [-0.42, 2.91, 31.28], [0.46, 5.05, 30.6], [-1.69, 4.86, 29.98], [0.56, 0.96, 46.59], [5.07, 0.96, 45.88], [2.82, 4.86, 45.1], [5.07, 0.96, 43.61], [2.82, 4.86, 42.84], [0.57, 0.96, 42.09], [2.82, 4.86, 40.54], [0.57, 0.96, 39.78], [5.07, 0.96, 39.01], [0.56, 0.96, 37.47], [5.07, 0.96, 36.7], [2.82, 4.86, 35.94], [5.07, 0.96, 34.39], [2.81, 4.85, 33.64], [0.52, 0.88, 32.83], [2.75, 4.74, 31.28], [0.46, 0.77, 30.6], [5.07, 0.96, 29.97]], "largest_force_eV_per_A": 0.059}, "notes_on_the_results": {"warnings": ["The slab of BAs carries a field, by which its levels are put 0.60 eV higher at the interface than in its middle. The values are less sure for that.", "Alone, the slab of BAs has states deep in its gap, as a face that isn't fully reconstructed does. Its bare levels, the dipole and the work may therefore be far from a real surface's, and so may the line-up where the crystals hardly bond.", "In r²SCAN's narrower gaps the two crystals' bands overlap, so charge that passes between them may make the offsets too small.", "Alone, the slab of BAs has rearranged, moving an atom of B by 2.4 Å. Its bare levels are that slab's, and the work is measured against it."]}, "run_times": ["structure search with the learned potential PET-MAD and D3 (118 atoms): 352 s on 16 vCPUs (AMD EPYC).", "r²SCAN+rVV10 potentials and edges of a bulk crystal in our DFT code (2 atoms): 4 s on 16 vCPUs (AMD EPYC).", "HSE06 band edges of a bulk crystal in our DFT code (2 atoms): 8 s on 16 vCPUs (Intel Xeon).", "r²SCAN+rVV10 potentials and edges of a bulk crystal in our DFT code (3 atoms): 14 s on 16 vCPUs (AMD EPYC).", "HSE06 band edges of a bulk crystal in our DFT code (3 atoms): 74 s on 16 vCPUs (AMD EPYC).", "r²SCAN+rVV10 relaxation of a slab in our DFT code, 3 runs (54 to 118 atoms): 772 to 7,374 s each on 16 vCPUs (Intel Xeon).", "r²SCAN+rVV10 single point of a slab in our DFT code, 3 runs (54 to 118 atoms): 247 to 1,538 s each on 16 vCPUs (Intel Xeon).", "r²SCAN+rVV10 relaxation of a slab in our DFT code, 2 runs (64 atoms): 53 to 206 s each on 16 vCPUs (AMD EPYC, Intel Xeon).", "r²SCAN+rVV10 single point of a slab in our DFT code, 2 runs (64 atoms): 27 to 66 s each on 16 vCPUs (AMD EPYC, Intel Xeon)."]}